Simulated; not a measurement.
{"film": "amorphous In–Zn oxide (In:Zn = 1:2)", "defect": "an added H₂ molecule", "series": "H₂ molecules in amorphous In–Zn oxide (In:Zn = 1:2), from site to site", "method": "Plane-wave PAW DFT in our DFT code, at the one k-point (¼, ¼, ¼) and at the film's own fixed lattice. r²SCAN found the structures, with the middle of a smooth cutoff at 330 eV in the searches and then at 540 eV. HSE06, DD-PBE0 and HISS are single points at those structures, at 510 eV. DD-PBE0 has 1/ε∞ = 0.249 of exact exchange, by the film's calculated ε∞, and HISS is a double range-separated hybrid. An even number of electrons was relaxed without spin, and then tested for a lower magnetic state in r²SCAN, but in the hybrids only at saddles with a narrow gap. \"HSE06, relaxed\" is no single point, but has each structure converged again in HSE06. At each charge DFT relaxed starting structures about the site, and for a full shell that stayed there a learned potential proposed more. The lowest form at the site was taken, which needn't be the lowest in the cell. Where hops were searched, it then settled, step by step, into any lower minimum that it reaches with its electrons kept, either over less than 0.2 eV or, if that minimum is no hop away, by a way no higher than its lowest hop. Values are for the settled form unless they say otherwise. Only intact H₂ was searched, and a split pair may lie lower. Its turning is treated as a harmonic vibration, which is crude in a wide void. A hop moves an O or H by over 1.5 Å to another site, or changes what an H is bonded to. It keeps any trapped electrons at every minimum and saddle on its way, and in r²SCAN has a barrier back of at least 0.15 eV. Its barrier is r²SCAN's highest saddle over the start, with no zero-point energy or correction for images. Where it has several, those within 0.1 eV of that one were tested too, and some lower ones, as where its prefactor is large. Its rate adds the waiting time over any of them that lengthens the wait by a quarter or more in some method. An untested one may still be the slowest. A rate is along that one way, and counts no time in any minimum but the start. A hop's end may fall further. A single hop may be undone, so these aren't the activation energies of diffusion. Climbing-image nudged elastic bands (NEBs) ran towards the likeliest neighbouring minima. A saddle was sought at each hump, and any that converged was relaxed down both sides, until saddles, or NEBs with no hump, joined the two ends, or a few rounds had run. The lowest hops found are given, with each sort of end in turn. Rates are from harmonic transition-state theory with quantum modes and no thermal expansion, times Skodje and Truhlar's tunnelling factor for a parabolic barrier. A prefactor is one saddle's rate divided by exp(−barrier/kT), so it includes the zero-point energy, which the barrier leaves out. Every method's rate has r²SCAN's prefactor, in which any other mode within 15 cm⁻¹ of zero counts as 15. The modes are the whole cell's, at the lower cutoff. Structures and charges are r²SCAN's. In, Ga and Zn count as bonded to O within 2.65, 2.35 and 2.5 Å, and to H within 2.45, 2.2 and 2.25. A bond to O is broken or made if it passes that by 0.15 Å on both sides. Coordinates are in Å from the O, the vacant site, the H or the middle of two H.", "film's_making": "The film is modelled by 7 cubic, periodic and stoichiometric cells of 156 atoms, with no surface and no hydrogen of their own. A learned potential cooled each from a melt, at 10 K/ps from 1,900 to 700 K, at no pressure. 1 more of this film's cells was dropped for beginning to crystallise. r²SCAN relaxed the cells to zero pressure, though a cube keeps a shear stress of about 1 GPa, and aged them: it put a vacancy (neutral, and +2) or a proton at each O, or a hydride beside each metal atom, relaxed, undid that and relaxed again, and kept any form that was over 0.04 eV lower with no O–O or metal–metal bond. A wider search can still find lower ones. A sputtered or ALD film isn't made so, and its structure may differ.", "known_errors": "At 34 sites r²SCAN's search was repeated with twice the effort and another seed. Of their 50 lowest barriers, 37 stayed within 0.05 eV. The rest moved by a median of 24%, and three several-fold, mostly as the defect began in another form. At the full cutoff and with opposite finite differences, 12 hops' r²SCAN prefactors moved by 0.08 of a decade (root mean square; 20%), but the harmonic approximation itself wasn't tested. Converged again in cells eight times as large, in r²SCAN at the lower cutoff, 61 barriers moved by 0.10 eV (root mean square; 12% of their mean), and most where the defect rearranges the film widely. Nine more had saddles whose filled level lay over r²SCAN's conduction edge or within 0.3 eV of it, and at least four of those ionised. Even with their electrons kept at the defect, the nine fell by 25% on average (17% in HSE06 at those structures), and two by over 75%. At the same structures, 31 r²SCAN barriers differed in VASP by 0.05 eV (root mean square; 6%). Against the RPA at the same structures, 36 barriers of defects with H were on average 12% lower in r²SCAN, and 7 to 8% in HSE06 and DD-PBE0, while HISS's scattered by 12%. For 24 of bare vacancies, the root mean square difference was 5% in HSE06 and DD-PBE0, 10% in r²SCAN and 14% in HISS.", "lab_check": "We found no measured barrier or rate that is known to be this defect's, so these values are unchecked. Models of films' anneals and transistors' drift that were built on like calculations have missed their tests against measurements.", "cell": {"atoms": "In24 Zn48 O84", "side_Å": 12.61, "film's_density_g/cm³": 6.17}, "site": "cell 6, site 150, an O that was chosen beside its cell's widest void", "charges": [{"charge": "0", "start": {"hydrogen_is": "H₂", "hydrogen": [{"nearest_O_Å": 2.544, "other_H_Å": 0.748, "Bader_charge_e": -0.02}, {"nearest_O_Å": 2.529, "other_H_Å": 0.748, "Bader_charge_e": 0.0}]}, "search": "33 relaxations at neighbouring places, 26 NEBs and 31 saddles", "hops": [{"hop": "from H₂ to one H on metal and a hydroxyl", "saddles_on_the_way": 1, "H_moves_Å": [0.87, 1.56], "film's_change": {"furthest_move": "In by 0.61 Å", "move_over_0.5_Å": "1 In, 1 O and 1 Zn", "bonds_broken": "2 In–O and 1 Zn–O", "bonds_made": "1 Zn–O"}, "saddle": {"its_unstable_mode_moves_most": "H", "hydrogen": [{"nearest_O_Å": 2.23, "its_metals": "In at 2.01 Å (5 O)", "other_H_Å": 0.94, "Bader_charge_e": -0.39}, {"nearest_O_Å": 1.292, "next_O_Å": 2.79, "between_those_O_Å": 3.22, "nearest_O's_metals": "Zn at 2.00 Å (4 O), Zn at 2.04 Å (4 O), In at 2.14 Å (6 O)", "other_H_Å": 0.94, "Bader_charge_e": 0.38}], "atoms_within_3.5_Å_of_the_moving_H_xyz": "H 0.00 0.00 0.00; H -0.31 0.28 -0.84; O 0.45 -0.48 1.11; Zn -0.68 -2.09 0.75; In -2.21 0.10 -1.46; In 2.56 -0.28 0.88; Zn -1.32 2.28 0.73; O -2.30 -1.56 -0.17; O 0.28 2.77 -0.27; Zn 0.34 0.84 2.66; O 2.78 0.66 -1.12; O 0.19 -3.00 -0.79; O -2.83 1.68 -0.25; O -1.44 1.61 2.59; Zn 2.04 2.49 -1.06", "imaginary_wavenumber_cm⁻¹": 671}, "end": {"hydrogen_is": "one H on metal and a hydroxyl", "hydrogen": [{"nearest_O_Å": 2.379, "its_metals": "In at 1.80 Å (4 O)", "other_H_Å": 1.417, "Bader_charge_e": -0.44}, {"nearest_O_Å": 0.998, "next_O_Å": 2.89, "between_those_O_Å": 3.22, "nearest_O's_metals": "Zn at 2.05 Å (4 O), In at 2.15 Å (6 O)", "other_H_Å": 1.417, "Bader_charge_e": 0.55}]}, "end_over_the_start_eV": {"r²SCAN": 0.3, "HSE06": 0.16, "DD-PBE0": 0.16, "HISS": 0.11, "HSE06, relaxed": 0.15}, "barrier_eV": {"r²SCAN": 0.5, "HSE06": 0.52, "DD-PBE0": 0.53, "HISS": 0.61, "HSE06, relaxed": 0.51}, "barrier's_range_across_methods": {"eV": 0.11, "percent_of_their_mean": 20}, "repeats": [{"method": "Exact exchange with RPA correlation in our DFT code, on r²SCAN's orbitals, with a screening cutoff of 200 eV and at the same k-point and structures. The program warns of so coarse a mesh, but in one InGaZnO₄ cell a 2×2×2 one moved a level and two barriers by under 0.01 eV (about 1% of a barrier).", "barrier_eV": 0.73}], "zero-point_change_eV": -0.02, "rates": {"100 °C": {"prefactor_THz": 19.0, "log10_of_the_rate_per_second": {"r²SCAN": 6.5, "HSE06": 6.2, "DD-PBE0": 6.2, "HISS": 5.0, "HSE06, relaxed": 6.4}, "range_in_decades": 1.5, "H's_rate_over_D's": 2.3}, "250 °C": {"prefactor_THz": 11.0, "log10_of_the_rate_per_second": {"r²SCAN": 8.2, "HSE06": 8.0, "DD-PBE0": 8.0, "HISS": 7.1, "HSE06, relaxed": 8.1}, "range_in_decades": 1.1, "H's_rate_over_D's": 2.1}, "400 °C": {"prefactor_THz": 7.5, "log10_of_the_rate_per_second": {"r²SCAN": 9.1, "HSE06": 9.0, "DD-PBE0": 8.9, "HISS": 8.3, "HSE06, relaxed": 9.1}, "range_in_decades": 0.8, "H's_rate_over_D's": 2.0}}}, {"hop": "from H₂ to one H on metal and a hydroxyl", "saddles_on_the_way": 1, "H_moves_Å": [1.29, 2.06], "film's_change": {"furthest_move": "Zn by 1.39 Å", "move_over_0.5_Å": "2 Zn, 1 In and 1 O", "bonds_broken": "1 In–O and 3 Zn–O", "bonds_made": "2 Zn–O"}, "saddle": {"its_unstable_mode_moves_most": "H", "hydrogen": [{"nearest_O_Å": 2.236, "its_metals": "In at 2.03 Å (5 O)", "other_H_Å": 0.965, "Bader_charge_e": -0.4}, {"nearest_O_Å": 1.272, "next_O_Å": 2.89, "between_those_O_Å": 3.54, "nearest_O's_metals": "Zn at 2.00 Å (4 O), Zn at 2.06 Å (4 O), In at 2.27 Å (5 O)", "other_H_Å": 0.965, "Bader_charge_e": 0.38}], "atoms_within_3.5_Å_of_the_moving_H_xyz": "H 0.00 0.00 0.00; H -0.23 -0.90 -0.26; O 0.30 1.16 0.42; Zn -1.52 0.99 1.36; Zn 2.05 1.17 -0.56; In -2.12 -1.24 -0.93; Zn -0.37 1.73 -2.21; O -1.46 0.20 -2.49; O 2.77 -0.69 -0.56; O -2.88 0.33 0.24; O 0.61 -2.15 2.16; Zn 0.36 -0.44 3.23; In 2.53 -1.61 1.42; In -0.01 3.40 0.66; O 1.58 2.30 -2.08", "imaginary_wavenumber_cm⁻¹": 793}, "end": {"hydrogen_is": "one H on metal and a hydroxyl", "hydrogen": [{"nearest_O_Å": 2.476, "its_metals": "In at 1.78 Å (4 O)", "other_H_Å": 1.592, "Bader_charge_e": -0.44}, {"nearest_O_Å": 0.976, "next_O_Å": 3.05, "between_those_O_Å": 2.92, "nearest_O's_metals": "Zn at 1.96 Å (4 O), In at 2.14 Å (5 O)", "other_H_Å": 1.592, "Bader_charge_e": 0.56}]}, "end_over_the_start_eV": {"r²SCAN": 0.06, "HSE06": 0.01, "DD-PBE0": 0.0, "HISS": 0.02, "HSE06, relaxed": 0.0}, "barrier_eV": {"r²SCAN": 0.55, "HSE06": 0.55, "DD-PBE0": 0.56, "HISS": 0.63, "HSE06, relaxed": 0.55}, "barrier's_range_across_methods": {"eV": 0.09, "percent_of_their_mean": 15}, "zero-point_change_eV": -0.03, "rates": {"100 °C": {"prefactor_THz": 13.0, "log10_of_the_rate_per_second": {"r²SCAN": 5.7, "HSE06": 5.6, "DD-PBE0": 5.6, "HISS": 4.5, "HSE06, relaxed": 5.7}, "range_in_decades": 1.2, "H's_rate_over_D's": 2.8}, "250 °C": {"prefactor_THz": 6.1, "log10_of_the_rate_per_second": {"r²SCAN": 7.5, "HSE06": 7.4, "DD-PBE0": 7.4, "HISS": 6.7, "HSE06, relaxed": 7.5}, "range_in_decades": 0.8, "H's_rate_over_D's": 2.4}, "400 °C": {"prefactor_THz": 3.8, "log10_of_the_rate_per_second": {"r²SCAN": 8.5, "HSE06": 8.4, "DD-PBE0": 8.4, "HISS": 7.8, "HSE06, relaxed": 8.5}, "range_in_decades": 0.6, "H's_rate_over_D's": 2.1}}}, {"hop": "H₂ moves to another place", "saddles_on_the_way": 1, "H_moves_Å": [3.77, 4.06], "film's_change": {"furthest_move": "O by 0.53 Å", "move_over_0.5_Å": "1 O"}, "saddle": {"its_unstable_mode_moves_most": "H", "hydrogen": [{"nearest_O_Å": 2.24, "its_metals": "Zn at 2.23 Å (4 O)", "other_H_Å": 0.75, "Bader_charge_e": -0.04}, {"nearest_O_Å": 1.931, "its_metals": "Zn at 2.22 Å (4 O)", "other_H_Å": 0.75, "Bader_charge_e": 0.0}], "atoms_within_3.5_Å_of_the_moving_H_xyz": "H 0.00 0.00 0.00; H -0.74 0.04 -0.11; O 1.57 -0.90 0.66; Zn 0.33 -2.19 -0.24; Zn -0.43 2.24 -0.19; Zn 1.32 0.86 1.80; O -0.45 1.64 1.72; O -1.29 -1.75 -1.33; O -1.92 1.59 -1.22; In -1.49 0.00 -2.50; O 1.18 2.63 -1.25; Zn -2.08 0.83 2.36", "imaginary_wavenumber_cm⁻¹": 310}, "end": {"hydrogen_is": "H₂", "hydrogen": [{"nearest_O_Å": 2.148, "other_H_Å": 0.747, "Bader_charge_e": 0.01}, {"nearest_O_Å": 2.187, "its_metals": "Zn at 2.24 Å (4 O)", "other_H_Å": 0.747, "Bader_charge_e": -0.03}]}, "end_over_the_start_eV": {"r²SCAN": 0.44, "HSE06": 0.47, "DD-PBE0": 0.46, "HISS": 0.47, "HSE06, relaxed": 0.46}, "barrier_eV": {"r²SCAN": 0.87, "HSE06": 0.87, "DD-PBE0": 0.87, "HISS": 0.91, "HSE06, relaxed": 0.87}, "barrier's_range_across_methods": {"eV": 0.05, "percent_of_their_mean": 5}, "zero-point_change_eV": 0.05, "rates": {"100 °C": {"prefactor_THz": 0.3, "log10_of_the_rate_per_second": {"r²SCAN": -0.3, "HSE06": -0.3, "DD-PBE0": -0.3, "HISS": -0.9, "HSE06, relaxed": -0.3}, "range_in_decades": 0.6, "H's_rate_over_D's": 1.1}, "250 °C": {"prefactor_THz": 0.37, "log10_of_the_rate_per_second": {"r²SCAN": 3.2, "HSE06": 3.2, "DD-PBE0": 3.2, "HISS": 2.8, "HSE06, relaxed": 3.2}, "range_in_decades": 0.4, "H's_rate_over_D's": 1.2}, "400 °C": {"prefactor_THz": 0.4, "log10_of_the_rate_per_second": {"r²SCAN": 5.1, "HSE06": 5.1, "DD-PBE0": 5.1, "HISS": 4.8, "HSE06, relaxed": 5.1}, "range_in_decades": 0.3, "H's_rate_over_D's": 1.3}}}]}], "note_on_the_runs": "A run of rough relaxations has up to four, with the time of all and the steps of the longest.", "run_times": ["rough r²SCAN relaxations of a search, in our DFT code, 9 runs (158 atoms): 61 to 438 s each on 8 vCPUs (AMD EPYC).", "rough r²SCAN bands, with their saddles and descents, in our DFT code, 26 runs (158 atoms): 91 to 1,760 s each on 8 vCPUs (AMD EPYC).", "r²SCAN saddle search and single point, in our DFT code, 3 runs (158 atoms): 194 to 253 s each on 8 vCPUs (AMD EPYC).", "single points in HSE06, DD-PBE0, HISS, with the search for lower states, in our DFT code, 3 runs (158 atoms): 742 to 875 s each on 16 vCPUs (AMD EPYC).", "HSE06 saddle search and single point, in our DFT code, 3 runs (158 atoms): 28 to 33 s each on one H100.", "r²SCAN relaxation and single point, in our DFT code, 3 runs (158 atoms): 140 to 190 s each on 8 vCPUs (AMD EPYC).", "single points in HSE06, DD-PBE0, HISS, with the search for lower states, in our DFT code, 3 runs (158 atoms): 37 to 41 s each on one H100.", "HSE06 relaxation and single point, in our DFT code, 2 runs (158 atoms): 356 to 819 s each on 16 vCPUs (AMD EPYC, Intel Xeon).", "the whole cell's rough r²SCAN force constants, by finite differences, in our DFT code, 4 runs (158 atoms): 9,238 to 12,128 s each on 4 vCPUs (AMD EPYC).", "HSE06 relaxation and single point, in our DFT code (158 atoms): 22 s on one H100.", "single point with r²SCAN, then the RPA, in our DFT code, 2 runs (158 atoms): 81 to 94 s each on one H100."]}